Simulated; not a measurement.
{"material": "R-3m PtTe(0001) on Pn-3m Cu₂O(111)", "family": "metals on semiconductors and insulators", "design": {"substrate": "Cu2O", "film": "PtTe", "fit": 1}, "method": "One abrupt interface between two stoichiometric slabs in vacuum, at 0 K, with the film strained to the substrate. Indices are on the axes of each space group's standard setting. Each crystal was relaxed beforehand in r²SCAN+rVV10 in VASP. The learned potential PET-MAD ranked its faces and endings, and with D3 chose the arrangement, and but for magnetic metals and some other magnets set the film's thinning and inner displacements and each slab's far face, which DFT holds as they are. r²SCAN+rVV10 in our DFT code (PAW, 480 eV, dipole correction) relaxed up to 6 Å on each side of the interface, and the same atoms of each slab alone, for up to three pairs of endings. The values are those of the pair with the highest work of separation less the cost of its two cuts, which is the potential's less what the bare slabs gain in DFT. Band edges are those of the unstrained bulk crystals in HSE06, plus any spin–orbit shift from r²SCAN in VASP, lined up by the atoms' potentials in each slab's middle, and followed to the interface along any field there.", "check_against_measurements": {"summary": "The barriers were compared with published measurements on 249 pairs, whatever face was measured and with a pair's two barriers related by its measured gap, and were 0.45 eV off for electrons and 0.53 for holes (root mean square), with the largest misses on wide gaps. Their differences between two substrates under one metal beat predicting none, though for electrons only narrowly without the gaps of over 5 eV, but those between two metals on one substrate didn't: they were 0.44 eV off against 0.38, though 70% of those measured at 0.2 eV or more had the right sign. The works were compared with those of 62 pairs, mostly from liquid drops on ceramics or glass and then raised by 28% (the median by which the solid metals' calculated surface energies exceed their liquids' measured surface tensions), and were 0.76 J/m² too high on average, most of all on nitrides, SiC and diamond, and their differences were worse than predicting none (1.04 against 0.54 J/m²). The dipole is unchecked. Where two metals' barriers were calculated to differ by 0.65 eV or more, the measured difference was typically a third of that, so a ranking of metals is the calculation's, and may not hold in real contacts. The 25 electron barriers that were calculated at 0.6 eV or less, with 1.5 eV or more for holes, were 0.5 eV too low on average. About a fifth of the library was added after this comparison: most of its magnets, ordered alloys and semimetals, every crystal of over 24 atoms, and those with Pr, Nd or a noble gas. Eleven electron barriers with those metals, seven of them Cr's, were then 0.77 eV off, or 0.43 without Cr on BN, which was 2.2 eV too low. Three more were stopped unfinished.", "properties": {"electron barrier": {"bar": "missed, with an error in a change of substrate of 0.63 eV, against a bar of 0.40 and 1.31 for predicting no change", "least_change_taken_as_resolved": "0.65 eV"}, "hole barrier": {"bar": "missed, with an error in a change of substrate of 0.80 eV, against a bar of 0.40 and 1.71 for predicting no change", "least_change_taken_as_resolved": "0.8 eV"}}, "failed": {"a barrier's change between two metals on one substrate": "an error of 0.44 eV, against a bar of 0.40 and 0.38 for predicting no change", "work of separation": "an error in a change of 1.04 J/m², against a bar of 0.45 and 0.54 for predicting no change"}}, "known_limit": "Against measurements of liquid metals on crystals with a gap, this method's works of separation did worse than predicting no change. They are those of ideal, clean faces, and can be many times the measured ones, above all on diamond, SiC and nitrides.", "warnings": ["Nothing tests how far the two crystals would react in time, or whether this interface could be grown. Other faces, endings or oxygen contents can give very different values."], "caution": "Some of these results are doubtful; see the notes after them.", "substrate": {"formula": "Cu2O", "space_group": "Pn-3m", "lattice_lengths_A": [4.24, 4.24, 4.24], "face": "(111)", "cells_in_the_ending": 1, "outer_planes_before_relaxing": "O, Cu₄ at 0.6 Å, O at 1.2 Å, O at 2.4 Å", "on_the_relaxed_bare_face": "each element's outermost atom lies at a depth of 0.0 Å for O and 0.7 Å for Cu", "hse06_gap_eV": 1.95, "r2scan_rvv10_gap_without_spin_orbit_coupling_eV": 0.79, "spin_orbit_coupling_included": true, "bare_ionisation_energy_eV": 5.72, "bare_electron_affinity_eV": 3.77}, "film": {"formula": "PtTe", "space_group": "R-3m", "lattice_lengths_A": [3.96, 3.96, 20.328], "face": "(0001)", "cells_in_the_ending": 1, "outer_planes_before_relaxing": "Te, Pt at 1.2 Å, Pt at 2.7 Å", "on_the_relaxed_bare_face": "each element's outermost atom lies at a depth of 0.0 Å for Te and 1.3 Å for Pt", "note": "The lattice lengths are the unstrained crystal's, and the bare levels the strained film's.", "bare_work_function_eV": 4.75}, "fit": "7 cells of PtTe(0001) on 3 of Cu₂O(111), with [41-50] along [1-21], in 93.4 Å² and 218 atoms; the film is strained by −0.9% and −0.9% in the plane and +1.3% along its normal", "values": {"electron_barrier_eV": 1.07, "hole_barrier_eV": 0.88, "work_of_separation_J_per_m2": 0.87, "shortest_distance_across_A": 2.51, "interface_dipole_eV": -0.08}, "standard_errors": {}, "definitions": {"electron_barrier_eV": "The substrate's conduction edge less the Fermi level.", "hole_barrier_eV": "The Fermi level less the substrate's valence edge.", "work_of_separation_J_per_m2": "The energy to part the interface into two relaxed slabs, with the film still strained.", "shortest_distance_across_A": "The shortest distance between an atom of the substrate and one of the film.", "interface_dipole_eV": "How far joining raises the film's levels against the substrate's, from where a common vacuum level puts them."}, "search": ["the learned potential PET-MAD, with D3's dispersion, relaxed 32 placings, and has a work of separation of 1.01 J/m² for this one", "Cu₂O ends, before relaxing and in one cell of its face, in O, Cu₄ at 0.6 Å, O at 1.2 Å, O at 2.4 Å", "PtTe ends, before relaxing and in one cell of its face, in Te, Pt at 1.2 Å, Pt at 2.7 Å"], "other_endings": [], "bonding": "shortest distance across 2.51 Å (Te–Cu, the film's atom first); contacts within 1.17 times their covalent radii and 0.7 Å of both atoms' shortest: Te–Cu 6.4 per nm² at 2.51–2.87 Å", "structure": {"cell_A": [[0.0, 10.385, 0.0], [-8.994, -5.193, 0.0], [0.0, 0.0, 48.0]], "symbols": "O Cu Cu Cu Cu O O Cu Cu Cu Cu O O Cu Cu Cu Cu O O Cu Cu Cu Cu O O Cu Cu Cu Cu O O Cu Cu Cu Cu O O Cu Cu Cu Cu O O Cu Cu Cu Cu O O Cu Cu Cu Cu O O Cu Cu Cu Cu O O Cu Cu Cu Cu O O Cu Cu Cu Cu O O Cu Cu Cu Cu O O Cu Cu Cu Cu O O Cu Cu Cu Cu O O Cu Cu Cu Cu O O Cu Cu Cu Cu O O Cu Cu Cu Cu O O Cu Cu Cu Cu O O Cu Cu Cu Cu O O Cu Cu Cu Cu O O Cu Cu Cu Cu O O Cu Cu Cu Cu O O Cu Cu Cu Cu O O Cu Cu Cu Cu O O Cu Cu Cu Cu O O Cu Cu Cu Cu O Te Pt Pt Te Te Pt Pt Te Te Pt Pt Te Te Pt Pt Te Te Pt Pt Te Te Pt Pt Te Te Pt Pt Te Te Pt Pt Te Te Pt Pt Te Te Pt Pt Te Te Pt Pt Te Te Pt Pt Te Te Pt Pt Te Te Pt Pt Te", "substrate_atoms": 162, "positions_from_the_learned_potential_A": [[-3.0, 1.22, 7.26], [-5.92, 2.36, 8.15], [-1.5, 0.46, 7.93], [-4.47, 0.42, 7.91], [-3.03, 2.9, 7.92], [-5.99, -0.5, 8.41], [-6.01, 3.45, 9.7], [-5.99, -0.23, 10.25], [-4.52, 2.62, 10.38], [-7.49, 2.6, 10.36], [-3.0, -0.02, 10.28], [-3.01, 1.71, 10.89], [-6.0, 0.0, 12.08], [-3.0, 1.73, 12.7], [-7.49, 4.33, 12.7], [-4.5, 4.33, 12.7], [-6.0, 1.73, 12.7], [-6.0, 3.46, 13.31], [-3.0, 1.73, 14.53], [-6.0, 3.46, 15.14], [-1.5, 0.87, 15.14], [-4.5, 0.87, 15.14], [-3.0, 3.46, 15.14], [-6.0, 0.0, 15.75], [-6.0, 3.46, 16.98], [-6.0, 0.0, 17.59], [-4.5, 2.6, 17.59], [-7.49, 2.6, 17.59], [-3.0, 0.0, 17.59], [-3.0, 1.73, 18.2], [-6.0, 0.0, 19.43], [-3.0, 1.73, 20.04], [-7.49, 4.33, 20.04], [-4.5, 4.33, 20.04], [-6.0, 1.73, 20.04], [-6.0, 3.46, 20.65], [-3.0, 1.73, 21.87], [-6.0, 3.46, 22.49], [-1.5, 0.87, 22.49], [-4.5, 0.87, 22.49], [-3.0, 3.46, 22.49], [-6.0, -0.0, 23.05], [-6.0, 3.46, 24.32], [-5.97, 0.02, 24.87], [-4.48, 2.57, 24.92], [-7.52, 2.59, 24.93], [-2.99, -0.0, 24.97], [-2.99, 1.72, 25.62], [-5.97, 0.06, 26.69], [-3.29, 2.08, 27.47], [-7.45, 4.25, 27.21], [-4.59, 4.31, 27.21], [-5.94, 1.81, 27.21], [-6.0, 3.46, 27.95], [-5.99, 6.42, 7.26], [-8.92, -2.83, 8.15], [-4.5, 5.65, 7.93], [-7.47, 5.62, 7.91], [-6.02, -2.29, 7.92], [-8.99, 4.69, 8.41], [-0.01, 3.45, 9.7], [-8.99, 4.96, 10.25], [-7.52, -2.58, 10.38], [-1.5, 2.6, 10.36], [-6.0, 5.17, 10.28], [-6.01, 6.9, 10.89], [0.0, 0.0, 12.08], [-6.0, -3.46, 12.7], [-1.5, 4.33, 12.7], [-7.49, -0.87, 12.7], [-0.0, 1.73, 12.7], [-0.0, 3.46, 13.31], [-6.0, -3.46, 14.53], [-0.0, 3.46, 15.14], [-4.5, 6.06, 15.14], [-7.49, 6.06, 15.14], [-6.0, -1.73, 15.14], [0.0, 0.0, 15.75], [-8.99, -1.73, 16.98], [0.0, 0.0, 17.59], [-7.49, -2.6, 17.59], [-1.5, 2.6, 17.59], [-6.0, 5.19, 17.59], [-6.0, -3.46, 18.2], [0.0, 0.0, 19.43], [-6.0, -3.46, 20.04], [-1.5, 4.33, 20.04], [-7.49, -0.87, 20.04], [-8.99, -3.46, 20.04], [-8.99, -1.73, 20.65], [-6.0, -3.46, 21.87], [-8.99, -1.73, 22.49], [-4.5, 6.06, 22.49], [-7.49, -4.33, 22.49], [-6.0, -1.73, 22.49], [-0.0, 0.0, 23.06], [-8.99, -1.73, 24.31], [-8.98, 5.18, 24.87], [-7.46, -2.59, 24.93], [-1.5, 2.57, 24.93], [-5.98, 5.21, 24.93], [-5.99, -3.46, 25.64], [-8.94, 5.16, 26.69], [-6.15, 6.47, 27.49], [-1.53, 4.23, 27.07], [-7.55, -0.78, 27.07], [-8.88, -3.44, 27.08], [-8.98, -1.72, 27.62], [-8.99, 1.22, 7.26], [-2.93, 7.55, 8.15], [-7.5, 0.46, 7.93], [-1.48, 5.62, 7.91], [-0.03, 8.1, 7.92], [-3.0, 4.69, 8.41], [-3.01, 8.64, 9.7], [-2.99, 4.96, 10.25], [-1.53, 7.81, 10.38], [-4.49, -2.59, 10.36], [-0.01, 5.17, 10.28], [-0.01, 6.9, 10.89], [-3.0, 5.19, 12.08], [-8.99, 1.73, 12.7], [-4.5, -0.87, 12.7], [-1.5, -0.87, 12.7], [-3.0, 6.92, 12.7], [-3.0, -1.73, 13.31], [-8.99, 1.73, 14.53], [-3.0, -1.73, 15.14], [-7.49, 0.87, 15.14], [-1.5, 6.06, 15.14], [-0.0, 8.65, 15.14], [-3.0, 5.19, 15.75], [-3.0, 8.65, 16.98], [-3.0, 5.19, 17.59], [-1.5, 7.79, 17.59], [-4.5, -2.6, 17.59], [0.0, 5.19, 17.59], [-8.99, 1.73, 18.2], [-3.0, 5.19, 19.43], [-8.99, 1.73, 20.04], [-4.5, -0.87, 20.04], [-1.5, -0.87, 20.04], [-3.0, 6.92, 20.04], [-3.0, 8.65, 20.65], [0.0, 6.92, 21.87], [-3.0, 8.65, 22.49], [-7.49, 0.87, 22.49], [-1.5, 6.06, 22.49], [0.0, 8.65, 22.49], [-3.0, 5.19, 23.05], [-3.0, 8.65, 24.31], [-3.01, 5.18, 24.87], [-1.5, 7.78, 24.97], [-4.49, 7.78, 24.98], [-0.01, 5.21, 24.93], [-0.01, 6.92, 25.64], [-3.05, 5.15, 26.69], [-8.51, 1.8, 27.48], [-4.45, -0.86, 27.16], [-1.49, 9.49, 27.16], [-3.02, 6.92, 27.16], [-2.99, 8.64, 27.67], [-2.98, 8.64, 40.74], [-5.13, -1.01, 39.48], [-3.41, 0.48, 37.98], [-5.56, 1.22, 36.7], [-5.14, -1.07, 33.97], [-3.49, 0.45, 32.68], [-2.99, 8.63, 31.19], [-5.13, -1.04, 29.91], [-8.12, 4.18, 40.74], [-1.27, -0.27, 39.48], [-8.55, -3.98, 37.98], [-1.7, 1.96, 36.7], [-1.32, -0.23, 33.97], [-8.55, -3.99, 32.71], [-8.13, 4.22, 31.15], [-1.3, -0.26, 29.91], [-0.41, 5.67, 40.74], [-2.56, 6.41, 39.48], [-0.84, 7.89, 37.98], [-2.99, 8.64, 36.7], [-2.5, 6.43, 33.97], [-0.83, 7.96, 32.68], [-0.45, 5.7, 31.26], [-2.54, 6.42, 29.91], [-4.27, 4.93, 40.74], [-6.41, 5.67, 39.48], [-4.7, 7.15, 37.98], [-6.84, -2.49, 36.7], [-6.39, 5.64, 33.96], [-4.65, 7.1, 32.68], [-4.24, 4.9, 31.15], [-6.37, 5.76, 29.89], [-5.55, 1.22, 40.74], [-7.7, 1.96, 39.48], [-5.98, 3.44, 37.98], [-8.13, 4.18, 36.7], [-7.69, 1.98, 33.96], [-5.98, 3.44, 32.63], [-5.59, 1.19, 31.15], [-7.8, 1.95, 29.89], [-6.84, -2.49, 40.74], [-8.98, -1.75, 39.48], [-7.27, -0.27, 37.98], [-0.42, 5.67, 36.7], [-8.98, -1.75, 33.99], [-7.27, -0.25, 32.71], [-6.8, -2.49, 31.27], [-8.98, -1.76, 30.17], [-1.7, 1.96, 40.74], [-3.84, 2.7, 39.48], [-2.13, 4.18, 37.98], [-4.27, 4.93, 36.7], [-3.87, 2.69, 33.95], [-2.14, 4.17, 32.71], [-1.72, 1.91, 31.27], [-3.78, 2.6, 29.88]], "relaxed_positions_A": [[-3.0, 1.22, 7.26], [-5.92, 2.36, 8.15], [-1.5, 0.46, 7.93], [-4.47, 0.42, 7.91], [-3.03, 2.9, 7.92], [-5.99, -0.5, 8.41], [-6.01, 3.45, 9.7], [-5.99, -0.23, 10.25], [-4.52, 2.62, 10.38], [-7.49, 2.6, 10.36], [-3.0, -0.02, 10.28], [-3.01, 1.71, 10.89], [-6.0, 0.0, 12.08], [-3.0, 1.73, 12.7], [-7.49, 4.33, 12.7], [-4.5, 4.33, 12.7], [-6.0, 1.73, 12.7], [-6.0, 3.46, 13.31], [-3.0, 1.73, 14.53], [-6.0, 3.46, 15.14], [-1.5, 0.87, 15.14], [-4.5, 0.87, 15.14], [-3.0, 3.46, 15.14], [-6.0, 0.0, 15.75], [-6.0, 3.46, 16.98], [-6.0, 0.0, 17.59], [-4.5, 2.6, 17.59], [-7.49, 2.6, 17.59], [-3.0, 0.0, 17.59], [-3.0, 1.73, 18.2], [-6.0, 0.0, 19.43], [-3.0, 1.73, 20.04], [-7.49, 4.33, 20.04], [-4.5, 4.33, 20.04], [-6.0, 1.73, 20.04], [-6.0, 3.46, 20.65], [-3.0, 1.73, 21.87], [-6.0, 3.46, 22.49], [-1.5, 0.87, 22.49], [-4.5, 0.87, 22.49], [-3.0, 3.46, 22.49], [-6.0, -0.0, 23.05], [-5.99, 3.46, 24.32], [-5.97, 0.0, 24.87], [-4.47, 2.58, 24.93], [-7.52, 2.58, 24.93], [-2.99, 0.0, 24.97], [-2.98, 1.72, 25.65], [-5.96, 0.03, 26.69], [-3.32, 2.09, 27.5], [-7.46, 4.25, 27.17], [-4.58, 4.33, 27.17], [-5.93, 1.8, 27.17], [-5.99, 3.46, 27.88], [-5.99, 6.42, 7.26], [-8.92, -2.83, 8.15], [-4.5, 5.65, 7.93], [-7.47, 5.62, 7.91], [-6.02, -2.29, 7.92], [-8.99, 4.69, 8.41], [-0.01, 3.45, 9.7], [-8.99, 4.96, 10.25], [-7.52, -2.58, 10.38], [-1.5, 2.6, 10.36], [-6.0, 5.17, 10.28], [-6.01, 6.9, 10.89], [0.0, 0.0, 12.08], [-6.0, -3.46, 12.7], [-1.5, 4.33, 12.7], [-7.49, -0.87, 12.7], [0.0, 1.73, 12.7], [0.0, 3.46, 13.31], [-6.0, -3.46, 14.53], [0.0, 3.46, 15.14], [-4.5, 6.06, 15.14], [-7.49, 6.06, 15.14], [-6.0, -1.73, 15.14], [0.0, 0.0, 15.75], [-8.99, -1.73, 16.98], [0.0, 0.0, 17.59], [-7.49, -2.6, 17.59], [-1.5, 2.6, 17.59], [-6.0, 5.19, 17.59], [-6.0, -3.46, 18.2], [0.0, 0.0, 19.43], [-6.0, -3.46, 20.04], [-1.5, 4.33, 20.04], [-7.49, -0.87, 20.04], [-8.99, -3.46, 20.04], [-8.99, -1.73, 20.65], [-6.0, -3.46, 21.87], [-8.99, -1.73, 22.49], [-4.5, 6.06, 22.49], [-7.49, -4.33, 22.49], [-6.0, -1.73, 22.49], [-0.0, -0.0, 23.06], [-8.99, -1.73, 24.31], [-8.99, 5.18, 24.88], [-7.46, -2.6, 24.93], [-1.5, 2.58, 24.93], [-5.99, 5.22, 24.93], [-5.99, -3.45, 25.65], [-8.96, 5.17, 26.7], [-6.13, 6.44, 27.5], [-1.51, 4.25, 27.13], [-7.52, -0.81, 27.12], [-8.91, -3.44, 27.13], [-8.97, -1.72, 27.68], [-8.99, 1.22, 7.26], [-2.93, 7.55, 8.15], [-7.5, 0.46, 7.93], [-1.48, 5.62, 7.91], [-0.03, 8.1, 7.92], [-3.0, 4.69, 8.41], [-3.01, 8.64, 9.7], [-2.99, 4.96, 10.25], [-1.53, 7.81, 10.38], [-4.49, -2.59, 10.36], [-0.01, 5.17, 10.28], [-0.01, 6.9, 10.89], [-3.0, 5.19, 12.08], [-8.99, 1.73, 12.7], [-4.5, -0.87, 12.7], [-1.5, -0.87, 12.7], [-3.0, 6.92, 12.7], [-3.0, -1.73, 13.31], [-8.99, 1.73, 14.53], [-3.0, -1.73, 15.14], [-7.49, 0.87, 15.14], [-1.5, 6.06, 15.14], [0.0, 8.65, 15.14], [-3.0, 5.19, 15.75], [-3.0, 8.65, 16.98], [-3.0, 5.19, 17.59], [-1.5, 7.79, 17.59], [-4.5, -2.6, 17.59], [0.0, 5.19, 17.59], [-8.99, 1.73, 18.2], [-3.0, 5.19, 19.43], [-8.99, 1.73, 20.04], [-4.5, -0.87, 20.04], [-1.5, -0.87, 20.04], [-3.0, 6.92, 20.04], [-3.0, 8.65, 20.65], [0.0, 6.92, 21.87], [-3.0, 8.65, 22.49], [-7.49, 0.87, 22.49], [-1.5, 6.06, 22.49], [0.0, 8.65, 22.49], [-3.0, 5.19, 23.05], [-2.99, 8.65, 24.32], [-3.0, 5.19, 24.87], [-1.49, 7.78, 24.97], [-4.49, 7.79, 24.97], [-0.0, 5.21, 24.93], [-0.01, 6.92, 25.65], [-3.02, 5.17, 26.69], [-8.5, 1.82, 27.49], [-4.43, -0.85, 27.19], [-1.49, 9.47, 27.2], [-3.02, 6.94, 27.19], [-2.98, 8.64, 27.74], [-3.06, 8.59, 40.84], [-5.21, -1.06, 39.58], [-3.49, 0.43, 38.08], [-5.64, 1.17, 36.8], [-5.15, -1.08, 34.0], [-3.5, 0.45, 32.72], [-3.0, 8.64, 31.22], [-5.14, -1.03, 29.97], [-8.2, 4.14, 40.84], [-1.35, -0.31, 39.58], [-8.63, -4.02, 38.08], [-1.78, 1.91, 36.8], [-1.33, -0.24, 34.01], [-8.57, -3.98, 32.75], [-8.12, 4.23, 31.16], [-1.29, -0.25, 29.98], [-0.49, 5.62, 40.84], [-2.64, 6.36, 39.58], [-0.92, 7.85, 38.08], [-3.07, 8.59, 36.8], [-2.51, 6.43, 34.0], [-0.83, 7.96, 32.72], [-0.43, 5.72, 31.3], [-2.54, 6.42, 29.97], [-4.35, 4.88, 40.84], [-6.49, 5.62, 39.58], [-4.78, 7.1, 38.08], [-6.92, -2.54, 36.8], [-6.41, 5.63, 33.97], [-4.66, 7.09, 32.72], [-4.24, 4.89, 31.16], [-6.35, 5.75, 29.9], [-5.63, 1.17, 40.84], [-7.78, 1.91, 39.58], [-6.06, 3.4, 38.08], [-8.21, 4.14, 36.8], [-7.69, 1.98, 33.97], [-5.99, 3.43, 32.67], [-5.61, 1.2, 31.16], [-7.8, 1.97, 29.9], [-6.92, -2.54, 40.84], [-9.06, -1.8, 39.58], [-7.35, -0.31, 38.08], [-0.5, 5.62, 36.8], [-9.0, -1.76, 34.07], [-7.28, -0.28, 32.76], [-6.8, -2.51, 31.3], [-8.99, -1.75, 30.25], [-1.78, 1.91, 40.84], [-3.92, 2.65, 39.58], [-2.21, 4.14, 38.08], [-4.35, 4.88, 36.8], [-3.88, 2.7, 33.98], [-2.14, 4.19, 32.75], [-1.75, 1.92, 31.3], [-3.8, 2.61, 29.91]], "largest_force_eV_per_A": 0.021}, "notes_on_the_results": {"warnings": ["Alone, the slab of Cu₂O has rearranged, moving an atom of Cu by 1.2 Å. Its bare levels are that slab's, and the work is measured against it."]}, "run_times": ["structure search with the learned potential PET-MAD and D3 (218 atoms): 398 s on 16 vCPUs (Intel Xeon).", "r²SCAN+rVV10 potentials and edges of a bulk crystal in our DFT code (6 atoms): 6 s on 16 vCPUs (AMD EPYC).", "HSE06 band edges of a bulk crystal in our DFT code (6 atoms): 9 s on 16 vCPUs (AMD EPYC).", "r²SCAN+rVV10 relaxation of a slab in our DFT code, 3 runs (56 to 218 atoms): 42 to 1,474 s each on 16 vCPUs (AMD EPYC, Intel Xeon).", "r²SCAN+rVV10 single point of a slab in our DFT code (218 atoms): 474 s on 60 vCPUs (Intel Xeon).", "r²SCAN+rVV10 single point of a slab in our DFT code, 2 runs (56 to 162 atoms): 61 to 453 s each on 16 vCPUs (Intel Xeon)."]}